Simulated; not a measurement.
{"material": "R3m BaTiO₃(11-20) on Pnma ThS₂(011)", "family": "junctions of semiconductors and insulators", "design": {"substrate": "ThS2", "film": "BaTiO3 R3m", "fit": 1}, "method": "One abrupt interface between two stoichiometric slabs in vacuum, at 0 K, with the film strained to the substrate. Indices are on the axes of each space group's standard setting. Each crystal was relaxed beforehand in r²SCAN+rVV10 in VASP. The learned potential PET-MAD ranked its faces and endings, and with D3 chose the arrangement, and but for magnetic metals and some other magnets set the film's thinning and inner displacements and each slab's far face, which DFT holds as they are. r²SCAN+rVV10 in our DFT code (PAW, 480 eV, dipole correction) relaxed up to 6 Å on each side of the interface, and the same atoms of each slab alone, for up to three pairs of endings. The values are those of the pair with the highest work of separation less the cost of its two cuts, which is the potential's less what the bare slabs gain in DFT. Band edges are those of the unstrained bulk crystals in HSE06, plus any spin–orbit shift from r²SCAN in VASP, lined up by the atoms' potentials in each slab's middle, and followed to the interface along any field there.", "check_against_measurements": {"summary": "The valence offsets were compared with published measurements on 103 pairs, whatever face was measured, and the conduction offsets on 40, many of them derived from measured gaps. They were 0.91 and 0.93 eV off (root mean square). Half of the valence offsets were within 0.38 eV, but 19 missed by over 1 eV, and the worst by 3.9 eV. Sorted afterwards, those with a face that is said to be made neutral by a partly filled plane, or with a warning of a field, did no better than predicting no change, and those with a gap of over 6 eV were about 1.2 eV off. The work and the dipole are unchecked. About a fifth of the library was added after this comparison: most of its magnets, ordered alloys and semimetals, every crystal of over 24 atoms, and those with Pr, Nd or a noble gas.", "properties": {"valence offset": {"bar": "missed, with a mean error in a change of 0.92 eV, against a bar of 0.35 and 1.76 for predicting no change", "least_change_taken_as_resolved": "0.95 eV"}, "conduction offset": {"bar": "missed, with a mean error in a change of 0.70 eV, against a bar of 0.35 and 1.42 for predicting no change", "least_change_taken_as_resolved": "0.95 eV"}}}, "warnings": ["Nothing tests how far the two crystals would react in time, or whether this interface could be grown. Other faces, endings or oxygen contents can give very different values."], "caution": "Some of these results are doubtful; see the notes after them.", "substrate": {"formula": "ThS2", "space_group": "Pnma", "lattice_lengths_A": [7.269, 4.285, 8.624], "face": "(011)", "cells_in_the_ending": 1, "outer_planes_before_relaxing": "S₂, Th₂S₂ at 1.0 Å, Th₂S₂ at 2.2 Å", "on_the_relaxed_bare_face": "each element's outermost atom lies at a depth of 0.0 Å for S and 1.1 Å for Th", "hse06_gap_eV": 1.65, "r2scan_rvv10_gap_without_spin_orbit_coupling_eV": 1.3, "spin_orbit_coupling_included": true, "bare_ionisation_energy_eV": 6.1, "bare_electron_affinity_eV": 4.45}, "film": {"formula": "BaTiO3", "space_group": "R3m", "lattice_lengths_A": [5.654, 5.654, 6.944], "face": "(11-20)", "cells_in_the_ending": 1, "outer_planes_before_relaxing": "O, BaTiO at 1.4 Å, O₂ at 2.8 Å (the cut goes through a plane of O₂, and leaves it partly filled, with O)", "on_the_relaxed_bare_face": "each element's outermost atom lies at a depth of 0.0 Å for O, 1.1 Å for Ba and 1.2 Å for Ti", "note": "The lattice lengths are the unstrained crystal's, and the bare levels the strained film's.", "hse06_gap_eV": 3.67, "r2scan_rvv10_gap_without_spin_orbit_coupling_eV": 2.6, "spin_orbit_coupling_included": true, "bare_ionisation_energy_eV": 7.0, "bare_electron_affinity_eV": 3.33}, "fit": "3 cells of BaTiO₃(11-20) on 1 of ThS₂(011), with [0001] along [100], in 70.0 Å² and 177 atoms; the film is strained by +4.7% and −1.7% in the plane and +0.3% along its normal", "values": {"valence_offset_eV": -2.22, "conduction_offset_eV": -0.2, "work_of_separation_J_per_m2": 1.45, "shortest_distance_across_A": 2.14, "interface_dipole_eV": -1.32, "alignment": "staggered (type II), with the lower conduction edge in BaTiO₃ and the higher valence edge in ThS₂"}, "standard_errors": {}, "definitions": {"valence_offset_eV": "The film's valence edge less the substrate's.", "conduction_offset_eV": "The film's conduction edge less the substrate's.", "work_of_separation_J_per_m2": "The energy to part the interface into two relaxed slabs, with the film still strained.", "shortest_distance_across_A": "The shortest distance between an atom of the substrate and one of the film.", "interface_dipole_eV": "How far joining raises the film's levels against the substrate's, from where a common vacuum level puts them."}, "search": ["the learned potential PET-MAD, with D3's dispersion, relaxed 32 placings, and has a work of separation of 1.60 J/m² for this one", "ThS₂ ends, before relaxing and in one cell of its face, in S₂, Th₂S₂ at 1.0 Å, Th₂S₂ at 2.2 Å", "BaTiO₃ ends, before relaxing and in one cell of its face, in O, BaTiO at 1.4 Å, O₂ at 2.8 Å (the cut goes through a plane of O₂, and leaves it partly filled, with O)"], "other_endings": [], "bonding": "shortest distance across 2.14 Å (O–Th, the film's atom first); contacts within 1.17 times their covalent radii and 0.7 Å of both atoms' shortest: O–Th 4.3 per nm² at 2.14–2.50 Å, Ti–S 4.3 per nm² at 2.60–3.03 Å, Ba–S 7.1 per nm² at 2.95–3.48 Å", "structure": {"cell_A": [[7.269, 0.0, 0.0], [0.0, 9.63, 0.0], [0.0, 0.0, 56.0]], "symbols": "S S S S Th Th Th Th S S S S S S S S Th Th Th Th S S S S S S S S Th Th Th Th S S S S S S S S Th Th Th Th S S S S S S S S Th Th Th Th S S S S S S S S Th Th Th Th S S S S O Ba Ti O O O Ba Ti O O O Ba Ti O O O Ba Ti O O O Ba Ti O O O Ba Ti O O O Ba Ti O O O Ba Ti O O O Ba Ti O O O Ba Ti O O O Ba Ti O O O Ba Ti O O O Ba Ti O O O Ba Ti O O O Ba Ti O O O Ba Ti O O O Ba Ti O O O Ba Ti O O O Ba Ti O O O Ba Ti O O O Ba Ti O O", "substrate_atoms": 72, "positions_from_the_learned_potential_A": [[3.07, 9.54, 6.86], [0.56, 4.73, 6.86], [4.8, 2.71, 7.34], [6.1, 7.53, 7.34], [1.59, 7.39, 7.97], [2.05, 2.58, 7.98], [5.2, 0.22, 8.68], [5.7, 5.04, 8.68], [2.89, 5.04, 8.9], [0.75, 0.23, 8.9], [3.65, 7.98, 10.0], [7.25, 3.16, 10.0], [3.37, 1.86, 10.47], [0.26, 6.67, 10.47], [4.74, 4.83, 11.39], [6.17, 0.01, 11.39], [1.71, 9.29, 11.62], [1.93, 4.47, 11.63], [5.46, 2.44, 12.59], [5.45, 7.26, 12.59], [2.62, 6.88, 12.77], [1.02, 2.07, 12.77], [3.84, 0.25, 13.68], [7.06, 5.06, 13.68], [3.43, 3.76, 14.32], [0.21, 8.57, 14.32], [4.65, 6.75, 15.23], [6.25, 1.94, 15.23], [1.81, 1.56, 15.41], [1.82, 6.38, 15.41], [5.46, 4.35, 16.42], [5.45, 9.16, 16.42], [2.62, 8.79, 16.61], [1.02, 3.97, 16.61], [3.84, 2.15, 17.51], [7.06, 6.97, 17.51], [3.43, 5.66, 18.16], [0.21, 0.85, 18.16], [4.65, 8.66, 19.07], [6.25, 3.85, 19.07], [1.81, 3.47, 19.25], [1.82, 8.29, 19.25], [5.46, 6.25, 20.26], [5.45, 1.44, 20.26], [2.62, 1.07, 20.45], [1.02, 5.88, 20.45], [3.84, 4.06, 21.35], [7.06, 8.88, 21.35], [3.43, 7.57, 22.0], [0.21, 2.76, 22.0], [4.65, 0.94, 22.9], [6.25, 5.75, 22.9], [1.81, 5.38, 23.09], [1.82, 0.56, 23.09], [5.47, 8.18, 24.01], [5.43, 3.35, 24.08], [2.61, 2.97, 24.33], [1.01, 7.8, 24.13], [3.84, 5.98, 25.09], [7.11, 1.08, 25.28], [3.38, 9.53, 25.79], [0.2, 4.62, 25.66], [4.59, 2.8, 26.76], [6.34, 7.59, 26.58], [1.83, 7.36, 26.73], [1.86, 2.51, 27.15], [5.61, 0.37, 27.77], [5.21, 5.32, 27.67], [2.4, 5.06, 28.09], [0.74, 8.99, 28.9], [3.87, 7.73, 28.64], [7.05, 3.13, 28.68], [3.06, 2.18, 49.14], [5.48, 3.01, 48.08], [2.11, 2.95, 47.91], [2.91, 4.7, 47.99], [2.98, 2.26, 46.48], [0.47, 3.89, 46.63], [3.1, 4.66, 45.13], [6.85, 4.64, 45.19], [5.39, 3.02, 45.18], [0.53, 3.87, 43.77], [2.96, 2.26, 43.72], [5.53, 3.03, 42.33], [2.0, 3.02, 42.33], [2.98, 4.63, 42.33], [2.96, 2.26, 40.94], [0.53, 3.87, 40.89], [3.11, 4.64, 39.49], [6.85, 4.62, 39.49], [5.4, 3.02, 39.49], [0.53, 3.87, 38.1], [2.96, 2.26, 38.05], [5.53, 3.03, 36.66], [2.0, 3.02, 36.66], [2.98, 4.63, 36.66], [2.97, 2.23, 35.25], [0.55, 3.86, 35.15], [3.06, 4.64, 33.81], [6.84, 4.67, 33.77], [5.34, 3.0, 33.84], [0.41, 3.9, 32.33], [2.94, 2.22, 32.31], [5.3, 3.05, 31.06], [1.93, 2.99, 30.94], [2.81, 4.59, 31.05], [2.66, 2.23, 29.44], [5.48, 5.39, 49.14], [0.64, 6.22, 48.08], [4.53, 6.16, 47.91], [5.33, 7.91, 47.99], [5.4, 5.47, 46.48], [2.89, 7.1, 46.63], [5.52, 7.87, 45.13], [2.0, 7.86, 45.19], [0.55, 6.23, 45.18], [2.96, 7.08, 43.77], [5.38, 5.47, 43.72], [0.69, 6.24, 42.33], [4.42, 6.23, 42.33], [5.4, 7.84, 42.33], [5.38, 5.47, 40.94], [2.96, 7.08, 40.89], [5.53, 7.85, 39.49], [2.0, 7.83, 39.49], [0.56, 6.23, 39.49], [2.96, 7.08, 38.1], [5.38, 5.47, 38.05], [0.69, 6.24, 36.66], [4.42, 6.23, 36.66], [5.4, 7.84, 36.66], [5.39, 5.46, 35.29], [2.95, 7.07, 35.12], [5.56, 7.86, 33.9], [1.98, 7.87, 33.75], [0.55, 6.24, 33.76], [2.97, 7.1, 32.28], [5.32, 5.47, 32.5], [0.7, 6.26, 30.85], [4.49, 6.36, 31.13], [5.52, 7.81, 31.19], [5.45, 5.41, 29.83], [0.64, 8.6, 49.14], [3.06, 9.43, 48.08], [6.96, 9.37, 47.91], [0.49, 1.49, 47.99], [0.56, 8.68, 46.48], [5.31, 0.68, 46.63], [0.68, 1.45, 45.13], [4.43, 1.43, 45.19], [2.97, 9.44, 45.18], [5.38, 0.66, 43.77], [0.53, 8.68, 43.72], [3.11, 9.45, 42.33], [6.85, 9.44, 42.33], [0.56, 1.42, 42.33], [0.53, 8.68, 40.94], [5.38, 0.66, 40.89], [0.69, 1.43, 39.49], [4.42, 1.41, 39.49], [2.98, 9.44, 39.49], [5.38, 0.66, 38.1], [0.53, 8.68, 38.05], [3.11, 9.45, 36.66], [6.85, 9.44, 36.66], [0.56, 1.42, 36.66], [0.54, 8.68, 35.25], [5.36, 0.65, 35.24], [0.69, 1.45, 33.86], [4.39, 1.43, 33.9], [2.96, 9.44, 33.8], [5.43, 0.61, 32.53], [0.62, 8.64, 32.32], [3.05, 9.54, 30.95], [6.7, 9.62, 31.16], [0.47, 1.45, 31.19], [5.37, 0.64, 29.87]], "relaxed_positions_A": [[3.07, 9.54, 6.86], [0.56, 4.73, 6.86], [4.8, 2.71, 7.34], [6.1, 7.53, 7.34], [1.59, 7.39, 7.97], [2.05, 2.58, 7.98], [5.2, 0.22, 8.68], [5.7, 5.04, 8.68], [2.89, 5.04, 8.9], [0.75, 0.23, 8.9], [3.65, 7.98, 10.0], [7.25, 3.16, 10.0], [3.37, 1.86, 10.47], [0.26, 6.67, 10.47], [4.74, 4.83, 11.39], [6.17, 0.01, 11.39], [1.71, 9.29, 11.62], [1.93, 4.47, 11.63], [5.46, 2.44, 12.59], [5.45, 7.26, 12.59], [2.62, 6.88, 12.77], [1.02, 2.07, 12.77], [3.84, 0.25, 13.68], [7.06, 5.06, 13.68], [3.43, 3.76, 14.32], [0.21, 8.57, 14.32], [4.65, 6.75, 15.23], [6.25, 1.94, 15.23], [1.81, 1.56, 15.41], [1.82, 6.38, 15.41], [5.46, 4.35, 16.42], [5.45, 9.16, 16.42], [2.62, 8.79, 16.61], [1.02, 3.97, 16.61], [3.84, 2.15, 17.51], [7.06, 6.97, 17.51], [3.43, 5.66, 18.16], [0.21, 0.85, 18.16], [4.65, 8.66, 19.07], [6.25, 3.85, 19.07], [1.81, 3.47, 19.25], [1.82, 8.29, 19.25], [5.46, 6.25, 20.26], [5.45, 1.44, 20.26], [2.62, 1.07, 20.45], [1.02, 5.88, 20.45], [3.84, 4.06, 21.35], [7.06, 8.88, 21.35], [3.43, 7.57, 22.0], [0.21, 2.76, 22.0], [4.65, 0.94, 22.9], [6.25, 5.75, 22.9], [1.81, 5.38, 23.09], [1.82, 0.56, 23.09], [5.47, 8.17, 24.02], [5.45, 3.33, 24.12], [2.63, 2.98, 24.34], [1.02, 7.8, 24.17], [3.85, 6.0, 25.13], [7.1, 1.11, 25.32], [3.37, 9.55, 25.84], [0.22, 4.64, 25.7], [4.61, 2.83, 26.82], [6.35, 7.62, 26.6], [1.86, 7.37, 26.79], [1.86, 2.6, 27.15], [5.59, 0.37, 27.83], [5.25, 5.34, 27.72], [2.46, 5.1, 28.16], [0.68, 8.92, 29.02], [3.91, 7.77, 28.7], [7.1, 3.18, 28.79], [3.02, 2.19, 49.18], [5.44, 3.02, 48.12], [2.07, 2.97, 47.96], [2.87, 4.71, 48.03], [2.94, 2.27, 46.53], [0.43, 3.91, 46.68], [3.06, 4.68, 45.17], [6.81, 4.66, 45.23], [5.35, 3.04, 45.23], [0.49, 3.88, 43.82], [2.91, 2.28, 43.77], [5.49, 3.05, 42.37], [1.96, 3.03, 42.38], [2.94, 4.64, 42.37], [2.92, 2.28, 40.98], [0.49, 3.88, 40.94], [3.07, 4.65, 39.54], [6.8, 4.64, 39.54], [5.36, 3.04, 39.54], [0.49, 3.88, 38.15], [2.91, 2.28, 38.1], [5.49, 3.05, 36.71], [1.96, 3.03, 36.71], [2.94, 4.64, 36.71], [2.93, 2.25, 35.32], [0.51, 3.87, 35.23], [3.02, 4.65, 33.86], [6.8, 4.67, 33.83], [5.31, 3.02, 33.91], [0.38, 3.9, 32.4], [2.92, 2.22, 32.37], [5.28, 3.06, 31.11], [1.91, 2.99, 30.98], [2.79, 4.59, 31.11], [2.64, 2.22, 29.5], [5.44, 5.4, 49.18], [0.59, 6.23, 48.12], [4.49, 6.18, 47.96], [5.29, 7.92, 48.03], [5.36, 5.48, 46.53], [2.85, 7.12, 46.68], [5.48, 7.89, 45.17], [1.96, 7.87, 45.23], [0.5, 6.25, 45.23], [2.92, 7.09, 43.82], [5.34, 5.49, 43.77], [0.65, 6.26, 42.37], [4.38, 6.24, 42.38], [5.36, 7.85, 42.37], [5.34, 5.49, 40.98], [2.91, 7.09, 40.94], [5.49, 7.86, 39.54], [1.96, 7.85, 39.54], [0.51, 6.25, 39.54], [2.92, 7.09, 38.15], [5.34, 5.49, 38.1], [0.65, 6.26, 36.71], [4.38, 6.24, 36.71], [5.36, 7.85, 36.71], [5.35, 5.47, 35.35], [2.92, 7.07, 35.19], [5.53, 7.87, 33.96], [1.96, 7.88, 33.79], [0.52, 6.24, 33.83], [2.94, 7.11, 32.34], [5.3, 5.48, 32.58], [0.68, 6.25, 30.92], [4.48, 6.37, 31.2], [5.5, 7.83, 31.28], [5.45, 5.43, 29.9], [0.6, 8.61, 49.18], [3.02, 9.44, 48.12], [6.92, 9.39, 47.96], [0.44, 1.5, 48.03], [0.52, 8.69, 46.53], [5.27, 0.7, 46.68], [0.64, 1.47, 45.17], [4.39, 1.45, 45.23], [2.93, 9.46, 45.23], [5.34, 0.67, 43.82], [0.49, 8.7, 43.77], [3.07, 9.47, 42.37], [6.8, 9.45, 42.38], [0.51, 1.43, 42.37], [0.49, 8.7, 40.98], [5.34, 0.67, 40.94], [0.65, 1.44, 39.54], [4.38, 1.43, 39.54], [2.94, 9.46, 39.54], [5.34, 0.67, 38.15], [0.49, 8.7, 38.1], [3.07, 9.47, 36.71], [6.8, 9.45, 36.71], [0.51, 1.43, 36.71], [0.5, 8.69, 35.31], [5.33, 0.66, 35.32], [0.67, 1.46, 33.91], [4.37, 1.44, 33.94], [2.94, 9.45, 33.87], [5.41, 0.62, 32.59], [0.6, 8.64, 32.41], [3.03, 9.55, 31.01], [6.7, 9.62, 31.2], [0.47, 1.45, 31.26], [5.38, 0.66, 29.94]], "largest_force_eV_per_A": 0.067}, "notes_on_the_results": {"warnings": ["In the slab of BaTiO₃, the elements' potentials have shifted from the bulk's by amounts that differ by 0.40 eV, and their mean places its edges.", "BaTiO₃'s bare levels, and so the dipole, are those of its partly filled plane, and may be far from a real surface's. So may the line-up, where the crystals hardly bond.", "The joined cell has rearranged, moving an atom of S in ThS₂ by 1.2 Å and an atom of O in BaTiO₃ by 2.9 Å, and another search could end elsewhere."]}, "run_times": ["structure search with the learned potential PET-MAD and D3 (177 atoms): 398 s on 16 vCPUs (AMD EPYC).", "r²SCAN+rVV10 potentials and edges of a bulk crystal in our DFT code, 2 runs (5 to 12 atoms): 7 to 8 s each on 16 vCPUs (AMD EPYC, Intel Xeon).", "HSE06 band edges of a bulk crystal in our DFT code, 2 runs (5 to 12 atoms): 6 to 9 s each on 16 vCPUs (AMD EPYC).", "r²SCAN+rVV10 relaxation of a slab in our DFT code, 3 runs (72 to 177 atoms): 56 to 712 s each on 16 vCPUs (AMD EPYC, Intel Xeon).", "r²SCAN+rVV10 single point of a slab in our DFT code, 3 runs (72 to 177 atoms): 72 to 270 s each on 16 vCPUs (AMD EPYC, Intel Xeon)."]}